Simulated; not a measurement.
{"material": "amorphous Al₄₆Si₄₅Ti₉ oxide", "family": "silicate, aluminate and oxynitride glasses", "design": {"Al": 46, "Mg": 0, "Sr": 0, "La": 0, "Y": 0, "Sc": 0, "Ta": 0, "Ti": 9, "nitrogen": 0}, "nominal_atomic_percent": {"Al": 16.61, "Si": 16.25, "Ti": 3.25, "O": 63.9}, "method": "One small cell of this glass, which a learned potential quenched from the melt. r²SCAN in the DFT code relaxed the atoms without spin, in a cell whose volume the potential had set, and HSE06 was run on the result. A gap lies between a cell's highest filled and lowest empty levels at Γ, so tail and defect states count. The formation energy is from the elements' crystals and O₂ and N₂ molecules, with no correction. The quench is many orders of magnitude faster than any real melt's, and the glass has no hydrogen or pores, so a deposited film may be denser or lighter. This composition may crystallise or unmix when it is really melted.", "check_against_measurements": "None of these values has been checked against measurements.", "atoms_in_the_cell": {"Al": 14, "O": 53, "Si": 14, "Ti": 2}, "shows_crystalline_order": false, "formation_energy_ev_per_atom": -2.997, "r2scan_gap_ev": 3.325, "hse06_gap_ev": 4.72, "relaxation": {"converged": true, "steps": 7, "energy_change_ev": -0.137, "largest_force_left_ev_per_angstrom": 0.015}, "structure_from_the_learned_potential": {"cubic_cell_side_angstrom": 10.412, "positions_angstrom": {"Al": [[0.128, 7.294, 1.598], [4.157, 9.764, 6.884], [6.347, 9.07, 5.002], [4.748, 1.362, 1.787], [6.802, 5.73, 5.223], [7.234, 3.555, 3.616], [1.783, 4.565, 2.42], [6.269, 0.535, 7.877], [7.098, 2.516, 0.781], [6.056, 5.358, 1.993], [0.79, 0.301, 8.775], [9.363, 8.33, 9.114], [7.396, 3.649, 8.072], [0.108, 3.396, 8.381]], "O": [[2.242, 0.645, 9.608], [1.087, 9.758, 7.371], [1.385, 7.403, 5.847], [2.212, 9.914, 3.849], [8.906, 6.838, 1.862], [8.522, 2.356, 3.273], [0.122, 7.391, 10.149], [3.708, 3.983, 8.967], [3.274, 8.636, 9.819], [7.85, 7.706, 9.916], [8.281, 4.595, 4.818], [6.475, 1.356, 2.08], [2.944, 3.924, 1.256], [1.606, 3.137, 7.588], [10.089, 1.751, 8.884], [9.049, 3.699, 7.278], [0.48, 8.636, 2.525], [7.745, 2.619, 9.513], [0.21, 5.195, 5.886], [6.755, 7.409, 5.289], [7.141, 5.102, 9.022], [5.051, 5.211, 0.504], [6.355, 4.553, 6.547], [4.91, 6.86, 8.737], [5.112, 2.655, 0.503], [9.821, 9.957, 9.664], [10.197, 2.695, 5.126], [8.601, 1.328, 0.853], [2.744, 5.297, 6.622], [4.6, 0.159, 8.524], [3.531, 0.524, 5.816], [5.948, 9.795, 6.6], [6.399, 6.968, 1.341], [4.822, 9.4, 4.162], [3.876, 1.385, 3.253], [0.251, 4.738, 9.454], [0.618, 3.292, 2.681], [7.856, 9.302, 1.628], [6.124, 2.683, 4.67], [1.219, 5.903, 1.262], [6.402, 2.232, 7.312], [4.332, 0.062, 0.782], [7.143, 3.971, 1.814], [7.568, 10.084, 4.211], [10.284, 0.681, 3.223], [4.079, 3.137, 6.495], [9.672, 7.976, 7.449], [3.417, 8.259, 7.251], [2.012, 5.447, 3.955], [7.618, 0.18, 8.839], [6.083, 5.164, 3.706], [10.315, 9.296, 5.081], [2.325, 6.393, 9.117]], "Si": [[0.652, 9.69, 3.702], [10.129, 2.302, 3.533], [8.75, 1.029, 9.658], [7.808, 7.784, 1.197], [0.418, 8.58, 6.463], [5.622, 3.111, 6.11], [4.091, 3.909, 0.142], [3.005, 3.894, 7.453], [3.427, 7.519, 8.66], [9.539, 4.049, 5.727], [3.657, 0.128, 4.249], [3.588, 10.233, 9.829], [1.666, 5.838, 5.501], [1.04, 6.005, 9.984]], "Ti": [[6.269, 6.389, 9.754], [7.987, 0.422, 2.676]]}}, "structure_relaxed_by_dft": {"cubic_cell_side_angstrom": 10.412, "positions_angstrom": {"Al": [[0.12, 7.316, 1.593], [4.144, 9.762, 6.867], [6.325, 9.057, 4.997], [4.779, 1.326, 1.78], [6.805, 5.742, 5.215], [7.219, 3.543, 3.62], [1.772, 4.572, 2.425], [6.25, 0.525, 7.88], [7.163, 2.514, 0.786], [6.073, 5.357, 2.008], [0.822, 0.296, 8.772], [9.332, 8.338, 9.094], [7.377, 3.659, 8.065], [0.106, 3.403, 8.38]], "O": [[2.25, 0.661, 9.646], [1.12, 9.725, 7.386], [1.378, 7.407, 5.847], [2.202, 9.928, 3.847], [8.912, 6.813, 1.849], [8.52, 2.355, 3.276], [0.106, 7.402, 10.138], [3.71, 3.989, 8.973], [3.242, 8.639, 9.804], [7.827, 7.732, 9.927], [8.282, 4.6, 4.815], [6.508, 1.357, 2.073], [2.946, 3.954, 1.261], [1.616, 3.132, 7.61], [10.102, 1.747, 8.857], [9.048, 3.722, 7.281], [0.45, 8.651, 2.532], [7.755, 2.647, 9.499], [0.213, 5.191, 5.902], [6.805, 7.417, 5.262], [7.129, 5.128, 9.022], [5.065, 5.21, 0.517], [6.359, 4.554, 6.552], [4.905, 6.837, 8.755], [5.093, 2.645, 0.506], [9.824, 9.96, 9.634], [10.194, 2.708, 5.125], [8.63, 1.328, 0.82], [2.744, 5.283, 6.606], [4.574, 0.145, 8.502], [3.518, 0.525, 5.804], [5.942, 9.8, 6.588], [6.413, 6.965, 1.359], [4.796, 9.37, 4.179], [3.9, 1.365, 3.238], [0.242, 4.743, 9.46], [0.614, 3.292, 2.686], [7.899, 9.281, 1.668], [6.136, 2.661, 4.695], [1.205, 5.916, 1.26], [6.382, 2.24, 7.333], [4.397, 0.026, 0.759], [7.148, 3.969, 1.822], [7.504, 10.111, 4.173], [10.263, 0.683, 3.243], [4.074, 3.135, 6.493], [9.645, 7.981, 7.432], [3.47, 8.224, 7.234], [1.995, 5.455, 3.959], [7.615, 0.19, 8.836], [6.071, 5.133, 3.719], [10.302, 9.303, 5.095], [2.304, 6.397, 9.094]], "Si": [[0.648, 9.696, 3.717], [10.126, 2.305, 3.539], [8.769, 1.015, 9.64], [7.817, 7.78, 1.209], [0.409, 8.582, 6.468], [5.625, 3.109, 6.121], [4.096, 3.906, 0.147], [3.011, 3.897, 7.452], [3.419, 7.522, 8.657], [9.537, 4.059, 5.723], [3.658, 0.122, 4.243], [3.598, 10.23, 9.835], [1.658, 5.847, 5.505], [1.015, 6.02, 9.983]], "Ti": [[6.253, 6.394, 9.776], [8.021, 0.417, 2.689]]}}, "run_times": ["a learned potential's quench at 7 K/ps in LAMMPS, 4 melts to a run, 4 runs (399 atoms): 3,368 to 3,436 s each on 4 vCPUs (AMD EPYC).", "a learned potential's quench of 6 small cells in LAMMPS (83 atoms): 184 s on 4 vCPUs (AMD EPYC).", "r²SCAN relaxation, 6 runs (78 to 83 atoms): 31 to 78 s each on 16 vCPUs (AMD EPYC, Intel Xeon).", "r²SCAN single point, 6 runs (78 to 83 atoms): 6 to 14 s each on 16 vCPUs (AMD EPYC, Intel Xeon).", "HSE06 single point, 6 runs (78 to 83 atoms): 13 to 36 s each on 16 vCPUs (AMD EPYC, Intel Xeon)."]}